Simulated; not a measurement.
{"formula": "Pd12Pt6Sn", "space_group": "R-3", "property": "magnetic ground state among collinear orders", "method": {"name": "r²SCAN", "program": "dft", "known_error": "On metals with no moment on V to Ni or in an f shell in our tests, it told rightly whether a magnet has a net moment or is an antiferromagnet in 4 of 7, gave moments to 7 of 18 that have no magnetic order, and made weak magnets' moments several times too large. Its competing phases and elements may have used any of our builds. Put on one zero, their energies agreed within 0.13 meV per atom in nine of ten, but about one magnetic run in fifty ended in another state."}, "notes": ["The moments are spins alone, and a site's is that within a sphere whose radius is about 0.4 of its atom's shortest bond.", "A label such as Pd1 counts that element's sites, in the structure's order.", "The values with spin–orbit coupling rest on a further run, with no atom moved and the spins started along c. All the others leave it out."], "caution": "Some of these results are doubtful; see the notes after them.", "values": {"magnetic_order": "ferromagnetic", "kind_of_order_is_decided_in_this_method": false, "net_moment_μB_per_formula_unit": 3.83, "magnetisation_T": 0.15, "site_moments_μB": {"Pd1": 0.19, "Pd2": 0.18, "Pt": 0.3}, "spin_polarisation_at_fermi_level_percent": -20, "with_spin_orbit": {"sizes_of_spin_moments_μB": {"Pt": 0.0}, "net_spin_moment_μB_per_formula_unit": 0.0}, "without_it_on_the_same_k_points": {"sizes_of_spin_moments_μB": {"Pt": 0.2}, "net_spin_moment_μB_per_formula_unit": 2.54}, "list_of_orders": [{"order": "parallel spins", "energy_meV_per_magnetic_atom": 0}, {"order": "no moments", "energy_meV_per_magnetic_atom": 1.0}]}, "structure": {"cell": {"a": 12.117, "c": 6.821}, "sites": [["Pd", "18f", 0.0173, 0.1402, 0.6655], ["Pd", "18f", 0.0697, 0.5598, 0.6683], ["Pt", "18f", 0.0358, 0.2821, 0.3287], ["Sn", "3a", 0, 0, 0]], "relaxed_in": "r²SCAN", "starting_structure": "a guess, made by putting other elements into another crystal's structure, and relaxing or resizing it with learned potentials"}, "ground_state": {"method": "r²SCAN", "program": "dft", "energy_above_hull_meV_per_atom": 6}, "notes_on_the_results": {"notes": ["By their coarse meshes of k-points, the list's energies can be several meV off.", "The polarisation is averaged over about 0.1 eV, and is negative since it favours the minority spin.", "The magnetic order is undecided, since the lowest states are too close to rank with confidence. One of them has no moments, and the values are for another. DFT often gives a metal weak moments that the real one lacks, so this one's may not be real.", "This is the lowest state found from 76 collinear starts. The list's distances and energies, per Pd or Pt atom, are from rougher runs with fewer k-points, on the structure relaxed from parallel spins. With the two compared states relaxed and with the full k-points, the best other state lies 0.7 meV per Pd or Pt atom higher.", "Its states at the Fermi level have no value with spin–orbit coupling, since the ground state and the further runs with it and without it don't all have the same net moment, which may or may not be the coupling's doing.", "The moments vanish in a run with spin–orbit coupling, so the magnetic order that is given may exist only without it."]}}